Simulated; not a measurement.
{"series": "Local modes of Mg_Sc–N_O in bixbyite Sc₂O₃, by charge", "what_changes": "the charge", "about": "These values are gathered from the members' own records, and the series may have further members that aren't given here. A pair of members is compared in the methods that have both. The methods disagree on it if two put it in opposite orders, each by more than any stated margin, and it's otherwise too close to tell if one is within that margin. Signs are counted likewise. A percentage is null where the mean size is within the margin. Agreement between methods doesn't show that they're right.", "quantities": [{"quantity": "the harmonic wavenumber of the highest local vibrational mode of the defect's light atoms and their neighbours, in cm⁻¹", "methods_and_checks": ["Plane-wave PAW DFT in VASP, by finite displacements, in cells of 64 to 224 sites. Each method relaxes the defect itself, on one fixed lattice. A mode counts as local only outside the host's phonon bands, so a defect with none may still vibrate faster than one whose mode lies in a gap between them. Another method's value is for the mode that is highest in r²SCAN, though it may not be that method's own highest. It's r²SCAN's value times their ratio, which may be from a smaller cell or fewer k-points. A small v is a vacancy. For modes of heavier atoms, r²SCAN passed a check against 45 measured lines in semiconductors, with none in an oxide. It found no mode for one. Its harmonic values of the rest were 2.0% off on average and 9% at worst, and its changes between defects in one host were 8% off, with the right sign in 269 of the 270 that were over 3%. HSE06 was about 2% off, and PBEsol and RPBE 3 to 4% too low."], "members": [{"member": "0", "note": "In r²SCAN it lies 8% above the host's phonon bands. The light atom with the largest share is N (55%), which is nearest to O at 1.56 Å and Sc at 2.04 Å.", "r²SCAN": 760.0, "HSE06": 806.0, "PBEsol": 770.0, "RPBE": 754.0}, {"member": "+1", "note": "In r²SCAN it lies 40% above the host's phonon bands. The light atom with the largest share is N (55%), which is nearest to O at 1.41 Å and Mg at 2.21 Å.", "r²SCAN": 983.0, "HSE06": 1074.0, "PBEsol": 1001.0, "RPBE": 969.0}, {"member": "+2", "note": "In r²SCAN it lies 100% above the host's phonon bands. The light atom with the largest share is N (54%), which is nearest to O at 1.27 Å and Mg at 2.24 Å.", "r²SCAN": 1403.0, "HSE06": 1511.0, "PBEsol": 1386.0, "RPBE": 1360.0}, {"member": "+3", "note": "In r²SCAN it lies 61% above the host's phonon bands. The light atom with the largest share is N (60%), which is nearest to O at 1.34 Å and O at 1.39 Å.", "r²SCAN": 1133.0, "HSE06": 1208.0, "PBEsol": 1130.0, "RPBE": 1107.0}], "agreement": {"margin": 10.0, "all methods": {"on_each_member's_sign": {"agree": 4, "disagree": 0}, "on_each_pair's_order": {"agree": 6, "disagree": 0}}, "HSE06 against r²SCAN": {"on_each_member's_sign": {"agree": 4, "disagree": 0}, "on_each_pair's_order": {"agree": 6, "disagree": 0}, "mean_difference": 80.0, "mean_absolute_difference_as_percent_of_the_mean_size": 7.5, "mean_absolute_difference_in_changes_between_members_as_percent_of_their_mean_size": 9.7}, "PBEsol against r²SCAN": {"on_each_member's_sign": {"agree": 4, "disagree": 0}, "on_each_pair's_order": {"agree": 6, "disagree": 0}, "mean_difference": 2.0, "mean_absolute_difference_as_percent_of_the_mean_size": 1.1, "mean_absolute_difference_in_changes_between_members_as_percent_of_their_mean_size": 5.7}, "RPBE against r²SCAN": {"on_each_member's_sign": {"agree": 4, "disagree": 0}, "on_each_pair's_order": {"agree": 6, "disagree": 0}, "mean_difference": -22.2, "mean_absolute_difference_as_percent_of_the_mean_size": 2.1, "mean_absolute_difference_in_changes_between_members_as_percent_of_their_mean_size": 5.9}}}]}